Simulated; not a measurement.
{"film": "amorphous Ga–Zn oxide (Ga:Zn = 1:5)", "defect": "an oxygen vacancy", "series": "Oxygen vacancies in amorphous Ga–Zn oxide (Ga:Zn = 1:5), from site to site", "method": "Plane-wave PAW DFT in our DFT code, at the one k-point (¼, ¼, ¼) and at the film's own fixed lattice. r²SCAN found the structures, with the middle of a smooth cutoff at 330 eV in the searches and then at 540 eV. HSE06, DD-PBE0 and HISS are single points at those structures, at 510 eV. DD-PBE0 has 1/ε∞ = 0.288 of exact exchange, by the film's calculated ε∞, and HISS is a double range-separated hybrid. An even number of electrons was relaxed without spin, and then tested for a lower magnetic state in r²SCAN, but in the hybrids only at saddles with a narrow gap. \"HSE06, relaxed\" is no single point, but has each structure converged again in HSE06. At each charge DFT relaxed starting structures about the site, and for a full shell that stayed there a learned potential proposed more. The lowest form at the site was taken, which needn't be the lowest in the cell. Where hops were searched, it then settled, step by step, into any lower minimum that it reaches with its electrons kept, either over less than 0.2 eV or, if that minimum is no hop away, by a way no higher than its lowest hop. Values are for the settled form unless they say otherwise. A vacancy lies at that O site of the perfect film which is left over when all O are matched to those by the least movement, so it can move while trapped electrons stay on some of the same metals. An ionised one often settles at another site, and its main level then includes that move. Annealing, which wasn't done, would let an ionised one find lower sites and the glass close up further about it, and so raise its levels. A hop moves an O or H by over 1.5 Å to another site, or changes what an H is bonded to. It keeps any trapped electrons at every minimum and saddle on its way, and in r²SCAN has a barrier back of at least 0.15 eV. Its barrier is r²SCAN's highest saddle over the start, with no zero-point energy or correction for images. Where it has several, those within 0.1 eV of that one were tested too, and some lower ones, as where its prefactor is large. Its rate adds the waiting time over any of them that lengthens the wait by a quarter or more in some method. An untested one may still be the slowest. A rate is along that one way, and counts no time in any minimum but the start. A hop's end may fall further. A single hop may be undone, so these aren't the activation energies of diffusion. Climbing-image nudged elastic bands (NEBs) ran towards the likeliest neighbouring minima. A saddle was sought at each hump, and any that converged was relaxed down both sides, until saddles, or NEBs with no hump, joined the two ends, or a few rounds had run. The lowest hops found are given, with each sort of end in turn. Rates are from harmonic transition-state theory with quantum modes and no thermal expansion, times Skodje and Truhlar's tunnelling factor for a parabolic barrier. A prefactor is one saddle's rate divided by exp(−barrier/kT), so it includes the zero-point energy, which the barrier leaves out. Every method's rate has r²SCAN's prefactor, in which any other mode within 15 cm⁻¹ of zero counts as 15. The modes are the whole cell's, at the lower cutoff. Structures and charges are r²SCAN's. In, Ga and Zn count as bonded to O within 2.65, 2.35 and 2.5 Å, and to H within 2.45, 2.2 and 2.25. A bond to O is broken or made if it passes that by 0.15 Å on both sides. Coordinates are in Å from the O, the vacant site, the H or the middle of two H.", "film's_making": "The film is modelled by 7 cubic, periodic and stoichiometric cells of 150 atoms, with no surface and no hydrogen of their own. A learned potential cooled each from a melt, at 30 K/ps from 1,900 to 700 K, at no pressure. Most compositions were cooled more slowly, but those like this one then tend to crystallise. 1 more of this film's cells was dropped for beginning to crystallise. r²SCAN relaxed the cells to zero pressure, though a cube keeps a shear stress of about 1 GPa, and aged them: it put a vacancy (neutral, and +2) or a proton at each O, or a hydride beside each metal atom, relaxed, undid that and relaxed again, and kept any form that was over 0.04 eV lower with no O–O or metal–metal bond. A wider search can still find lower ones. A sputtered or ALD film isn't made so, and its structure may differ.", "known_errors": "At 34 sites r²SCAN's search was repeated with twice the effort and another seed. Of their 50 lowest barriers, 37 stayed within 0.05 eV. The rest moved by a median of 24%, and three several-fold, mostly as the defect began in another form. At the full cutoff and with opposite finite differences, 12 hops' r²SCAN prefactors moved by 0.08 of a decade (root mean square; 20%), but the harmonic approximation itself wasn't tested. Converged again in cells eight times as large, in r²SCAN at the lower cutoff, 61 barriers moved by 0.10 eV (root mean square; 12% of their mean), and most where the defect rearranges the film widely. Nine more had saddles whose filled level lay over r²SCAN's conduction edge or within 0.3 eV of it, and at least four of those ionised. Even with their electrons kept at the defect, the nine fell by 25% on average (17% in HSE06 at those structures), and two by over 75%. At the same structures, 31 r²SCAN barriers differed in VASP by 0.05 eV (root mean square; 6%). Against the RPA at the same structures, 36 barriers of defects with H were on average 12% lower in r²SCAN, and 7 to 8% in HSE06 and DD-PBE0, while HISS's scattered by 12%. For 24 of bare vacancies, the root mean square difference was 5% in HSE06 and DD-PBE0, 10% in r²SCAN and 14% in HISS. ", "lab_check": "We found no measured barrier or rate that is known to be this defect's, so these values are unchecked. Models of films' anneals and transistors' drift that were built on like calculations have missed their tests against measurements.", "cell": {"atoms": "Ga12 Zn60 O78", "side_Å": 12.34, "film's_density_g/cm³": 5.27}, "site": "cell 5, site 116 (GaZn3), an O that was chosen at random, apart from its cell's others", "charges": [{"charge": "+2", "start": {"vacant_O_site_in_the_perfect_film": {"its_metals_(and_how_many_O_each_has)": "Ga at 1.87 Å (4 O), Zn at 2.02 Å (4 O), Zn at 2.03 Å (4 O), Zn at 2.12 Å (5 O)", "Bader_charge_e": -1.31, "electron's_potential_energy_over_the_mean_at_O_eV": -0.05}}, "search": "10 relaxations at neighbouring places, 12 NEBs and 12 saddles", "hops": [{"hop": "the vacancy moves", "saddles_on_the_way": 1, "film's_change": {"furthest_move": "O by 2.08 Å", "move_over_0.5_Å": "3 O, 3 Zn and 1 Ga", "bonds_broken": "1 Ga–O and 2 Zn–O", "bonds_made": "4 Zn–O"}, "saddle": {"its_unstable_mode_moves_most": "O", "moving_O's_metals": "Zn at 1.84 Å (3 O), Zn at 1.91 Å (4 O), Zn at 2.00 Å (4 O)", "atoms_within_3.5_Å_of_the_moving_O_xyz": "O 0.00 0.00 0.00; Zn -1.34 0.41 -1.20; Zn -0.81 -0.78 1.55; Zn 1.98 -0.03 0.27; O 2.13 1.79 -0.57; Ga 0.90 2.90 0.20; Zn 0.90 -2.81 -0.75; O 2.35 -1.99 0.14; O 0.49 -2.04 2.33; O -2.74 -0.67 1.61; O -1.11 0.24 -3.07; O 2.45 0.53 2.15; O -0.79 0.48 3.32; O -3.19 0.92 -1.07", "imaginary_wavenumber_cm⁻¹": 119}, "end": {"metals_about_the_emptied_site": "GaZn2"}, "end_over_the_start_eV": {"r²SCAN": 0.38, "HSE06": 0.46, "DD-PBE0": 0.5, "HISS": 0.63, "HSE06, relaxed": 0.46}, "barrier_eV": {"r²SCAN": 1.02, "HSE06": 1.08, "DD-PBE0": 1.11, "HISS": 1.21, "HSE06, relaxed": 1.08}, "barrier's_range_across_methods": {"eV": 0.19, "percent_of_their_mean": 18}, "zero-point_change_eV": -0.02, "rates": {"100 °C": {"prefactor_THz": 7.0, "log10_of_the_rate_per_second": {"r²SCAN": -0.9, "HSE06": -1.7, "DD-PBE0": -2.1, "HISS": -3.5, "HSE06, relaxed": -1.7}, "range_in_decades": 2.6}, "250 °C": {"prefactor_THz": 6.5, "log10_of_the_rate_per_second": {"r²SCAN": 3.0, "HSE06": 2.4, "DD-PBE0": 2.1, "HISS": 1.2, "HSE06, relaxed": 2.4}, "range_in_decades": 1.9}, "400 °C": {"prefactor_THz": 6.3, "log10_of_the_rate_per_second": {"r²SCAN": 5.2, "HSE06": 4.7, "DD-PBE0": 4.5, "HISS": 3.7, "HSE06, relaxed": 4.7}, "range_in_decades": 1.4}}}, {"hop": "the vacancy moves", "saddles_on_the_way": 1, "film's_change": {"furthest_move": "O by 2.73 Å", "move_over_0.5_Å": "2 O, 1 Ga and 6 Zn", "bonds_broken": "1 Ga–O and 4 Zn–O", "bonds_made": "1 Ga–O and 6 Zn–O"}, "saddle": {"its_unstable_mode_moves_most": "Ga", "moving_O's_metals": "Zn at 1.94 Å (4 O), Zn at 1.99 Å (4 O), Zn at 2.01 Å (4 O)", "atoms_within_3.5_Å_of_the_moving_O_xyz": "O 0.00 0.00 0.00; Zn 1.32 0.80 1.18; Zn 0.35 1.46 -1.30; Zn -1.69 -0.74 0.80; Ga 0.21 -2.69 -0.58; O 1.50 2.36 -0.01; O -1.01 -2.56 0.71; O -1.40 2.41 -1.44; O -3.04 -0.53 -0.70; O 2.64 -0.45 1.94; O -0.48 -2.39 -2.24; Zn -2.64 0.96 -1.86; Zn 2.95 -1.32 -1.06; O 1.99 -2.80 -0.37", "imaginary_wavenumber_cm⁻¹": 117}, "end": {"metals_about_the_emptied_site": "Zn4"}, "end_over_the_start_eV": {"r²SCAN": -0.58, "HSE06": -0.64, "DD-PBE0": -0.65, "HISS": -0.65, "HSE06, relaxed": -0.64}, "barrier_eV": {"r²SCAN": 1.07, "HSE06": 1.11, "DD-PBE0": 1.15, "HISS": 1.27, "HSE06, relaxed": 1.1}, "barrier's_range_across_methods": {"eV": 0.2, "percent_of_their_mean": 18}, "zero-point_change_eV": -0.03, "rates": {"100 °C": {"prefactor_THz": 60.0, "log10_of_the_rate_per_second": {"r²SCAN": -0.7, "HSE06": -1.1, "DD-PBE0": -1.8, "HISS": -3.4, "HSE06, relaxed": -1.1}, "range_in_decades": 2.7}, "250 °C": {"prefactor_THz": 57.0, "log10_of_the_rate_per_second": {"r²SCAN": 3.5, "HSE06": 3.1, "DD-PBE0": 2.6, "HISS": 1.5, "HSE06, relaxed": 3.1}, "range_in_decades": 1.9}, "400 °C": {"prefactor_THz": 56.0, "log10_of_the_rate_per_second": {"r²SCAN": 5.7, "HSE06": 5.5, "DD-PBE0": 5.1, "HISS": 4.2, "HSE06, relaxed": 5.5}, "range_in_decades": 1.5}}}, {"hop": "the vacancy moves", "saddles_on_the_way": 3, "at_the_highest": "a rearrangement on the way", "film's_change": {"furthest_move": "O by 2.86 Å", "move_over_0.5_Å": "5 O, 2 Ga and 6 Zn", "bonds_broken": "2 Ga–O and 4 Zn–O", "bonds_made": "1 Ga–O and 6 Zn–O"}, "saddle": {"its_unstable_mode_moves_most": "Zn", "moving_O's_metals": "Zn at 1.88 Å (4 O), Zn at 1.91 Å (4 O), Zn at 1.93 Å (4 O)", "atoms_within_3.5_Å_of_the_moving_O_xyz": "O 0.00 0.00 0.00; Zn -0.55 0.00 -1.80; Zn -1.01 -1.54 0.49; Zn 1.04 0.13 1.62; Zn 1.59 2.21 -0.03; O -2.14 -1.37 -1.25; O 2.17 -1.39 1.42; O -0.17 2.93 0.26; Zn -2.94 0.21 -0.35; O -2.02 1.40 -1.68; O -0.42 1.09 2.81; O -2.59 -0.76 1.41; O 2.19 1.73 1.71; Zn 1.59 -2.93 0.49; O 2.59 1.60 -1.46; O -0.37 -3.20 1.05; O 0.40 -0.36 -3.37; Ga -1.26 3.03 -1.22", "imaginary_wavenumber_cm⁻¹": 60}, "end": {"metals_about_the_emptied_site": "GaZn3"}, "end_over_the_start_eV": {"r²SCAN": 0.92, "HSE06": 0.96, "DD-PBE0": 0.95, "HISS": 0.96, "HSE06, relaxed": 0.95}, "barrier_eV": {"r²SCAN": 1.23, "HSE06": 1.28, "DD-PBE0": 1.28, "HISS": 1.28, "HSE06, relaxed": 1.28}, "barrier's_range_across_methods": {"eV": 0.05, "percent_of_their_mean": 4}, "zero-point_change_eV": 0.03, "other_saddles_that_slow_it": [{"over_r²SCAN's_highest_eV": {"r²SCAN": -0.02, "HSE06": 0.0, "DD-PBE0": 0.01, "HISS": 0.06}, "imaginary_wavenumber_cm⁻¹": 110, "zero-point_change_eV": 0.01, "prefactor_THz": {"100 °C": 8.0, "250 °C": 9.1, "400 °C": 9.6}}], "rates": {"100 °C": {"prefactor_THz": 18.0, "log10_of_the_rate_per_second": {"r²SCAN": -3.7, "HSE06": -4.5, "DD-PBE0": -4.7, "HISS": -5.2, "HSE06, relaxed": -4.5}, "range_in_decades": 1.5}, "250 °C": {"prefactor_THz": 24.0, "log10_of_the_rate_per_second": {"r²SCAN": 1.1, "HSE06": 0.5, "DD-PBE0": 0.4, "HISS": 0.0, "HSE06, relaxed": 0.5}, "range_in_decades": 1.1}, "400 °C": {"prefactor_THz": 26.0, "log10_of_the_rate_per_second": {"r²SCAN": 3.8, "HSE06": 3.3, "DD-PBE0": 3.2, "HISS": 2.9, "HSE06, relaxed": 3.3}, "range_in_decades": 0.8}}, "notes": ["Its rates count the other saddle given too, while the barrier and the prefactor beside them are those of r²SCAN's highest alone. A height over it is from single points at both saddles, as the search left them, with spin tested only at a narrow gap. Relaxed HSE06 takes HSE06's."]}]}, {"charge": "0", "start": {"vacant_O_site_in_the_perfect_film": {"its_metals_(and_how_many_O_each_has)": "Ga at 1.87 Å (4 O), Zn at 2.02 Å (4 O), Zn at 2.03 Å (4 O), Zn at 2.12 Å (5 O)", "Bader_charge_e": -1.31, "electron's_potential_energy_over_the_mean_at_O_eV": -0.05}, "trapped_electrons": {"of_the_highest_filled_level": "Zn with 3 O has 19% (and gains 0.50 e), Zn with 3 O has 15% (and gains 0.37 e), Zn with 3 O has 11% (and gains 0.29 e)", "closest_of_those_metals": "Zn–Zn at 2.49 Å, against 2.78 in the perfect film"}}, "search": "11 relaxations at neighbouring places, 24 NEBs and 21 saddles", "ionising": "It can give electrons to the conduction band. In r²SCAN the lowest such way found has its top 0.26 eV over the start. That is only an upper bound, and has no rate, since the band lies well over its true edge at this k-point. That way is lower than any hop that was found at this charge, so in r²SCAN it would probably ionise first.", "hops": [{"hop": "the vacancy moves", "saddles_on_the_way": 4, "film's_change": {"furthest_move": "O by 2.71 Å", "move_over_0.5_Å": "5 O, 1 Ga and 5 Zn", "bonds_broken": "2 Ga–O and 5 Zn–O", "bonds_made": "1 Ga–O and 7 Zn–O"}, "saddle": {"its_unstable_mode_moves_most": "O", "moving_O's_metals": "Zn at 1.87 Å (3 O), Zn at 1.97 Å (4 O), Zn at 2.03 Å (4 O)", "atoms_within_3.5_Å_of_the_moving_O_xyz": "O 0.00 0.00 0.00; Zn 1.29 -0.87 1.04; Zn 0.05 1.18 -1.58; Zn -1.15 -1.25 -1.11; Ga -1.53 -0.97 1.83; Zn -1.45 2.06 0.94; O 0.04 -1.96 2.03; O -1.48 0.11 -2.44; O -1.30 2.43 -0.93; O -2.43 -1.77 0.31; O -0.15 -2.90 -1.42; Ga 1.52 -2.85 -0.76; O 2.49 -0.10 2.30; O 1.50 1.56 -2.69", "imaginary_wavenumber_cm⁻¹": 185}, "end": {"trapped_electrons": {"of_the_highest_filled_level": "Zn with 3 O has 21% (and gains 0.53 e), Ga with 3 O has 18% (and gains 0.60 e)", "closest_of_those_metals": "Zn–Ga at 2.45 Å, against 3.07 in the perfect film"}, "metals_about_the_emptied_site": "GaZn3"}, "end_over_the_start_eV": {"r²SCAN": -0.24, "HSE06": -0.31, "DD-PBE0": -0.34, "HISS": -0.43, "HSE06, relaxed": -0.3}, "barrier_eV": {"r²SCAN": 1.51, "HSE06": 1.64, "DD-PBE0": 1.68, "HISS": 1.73, "HSE06, relaxed": 1.66}, "barrier's_range_across_methods": {"eV": 0.22, "percent_of_their_mean": 13}, "zero-point_change_eV": 0.0, "rates": {"100 °C": {"prefactor_THz": 6.6, "log10_of_the_rate_per_second": {"HSE06": -9.4, "DD-PBE0": -9.8, "HISS": -10.5, "HSE06, relaxed": -9.6}, "range_in_decades": 1.1}, "250 °C": {"prefactor_THz": 6.9, "log10_of_the_rate_per_second": {"HSE06": -3.0, "DD-PBE0": -3.3, "HISS": -3.8, "HSE06, relaxed": -3.1}, "range_in_decades": 0.8}, "400 °C": {"prefactor_THz": 7.0, "log10_of_the_rate_per_second": {"HSE06": 0.5, "DD-PBE0": 0.3, "HISS": -0.1, "HSE06, relaxed": 0.4}, "range_in_decades": 0.6}}, "notes": ["At the saddle, in r²SCAN, the highest filled level lies over the conduction edge or within 0.3 eV of it, so in a larger cell the band may take its electrons.", "At the saddle, in r²SCAN, HSE06, DD-PBE0, HISS and relaxed HSE06, two electrons are unpaired, though the structure was found without spin.", "At the saddle, the program warns of unconfirmed_state in HSE06, DD-PBE0 and HISS."]}]}], "note_on_the_runs": "A run of rough relaxations has up to four, with the time of all and the steps of the longest.", "run_times": ["rough r²SCAN relaxations of a search, in our DFT code, 6 runs (149 atoms): 271 to 689 s each on 4 vCPUs (AMD EPYC).", "rough r²SCAN bands, with their saddles and descents, in our DFT code, 24 runs (149 atoms): 146 to 2,345 s each on 8 vCPUs (AMD EPYC, Intel Xeon).", "rough r²SCAN bands, with their saddles and descents, in our DFT code, 12 runs (149 atoms): 112 to 8,431 s each on 4 vCPUs (AMD EPYC, Intel Xeon).", "r²SCAN saddle search and single point, in our DFT code, 5 runs (149 atoms): 213 to 898 s each on 8 vCPUs (AMD EPYC, Intel Xeon).", "single points in HSE06, DD-PBE0, HISS, with the search for lower states, in our DFT code, 8 runs (149 atoms): 37 to 248 s each on one H100.", "HSE06 saddle search and single point, in our DFT code, 4 runs (149 atoms): 25 to 116 s each on one H100.", "r²SCAN relaxation and single point, in our DFT code, 4 runs (149 atoms): 175 to 487 s each on 8 vCPUs (AMD EPYC, Intel Xeon).", "HSE06 relaxation and single point, in our DFT code, 4 runs (149 atoms): 21 to 27 s each on one H100.", "the whole cell's rough r²SCAN force constants, by finite differences, in our DFT code, 7 runs (149 atoms): 131 to 184 s each on one H100.", "single points in r²SCAN, HSE06, DD-PBE0, HISS, with the search for lower states, in our DFT code, 2 runs (149 atoms): 35 to 45 s each on one H100."]}